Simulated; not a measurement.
{"series": "Ordered monolayers: R = octadecyl; bare tetragonal SrTiO₃(001), TiO₂-ended; 2.20 molecules per nm²", "what_changes": "the head", "about": "These values are gathered from the members' own records, and the series may have further members that aren't given here. A pair of members is compared in the methods that have both. The methods disagree on it if two put it in opposite orders, each by more than any stated margin, and it's otherwise too close to tell if one is within that margin. Signs are counted likewise. A percentage is null where the mean size is within the margin. Agreement between methods doesn't show that they're right.", "quantities": [{"quantity": "the energy of the equation, per molecule, in eV", "methods_and_checks": ["Plane-wave PAW DFT in VASP 6.6.1, at 0 K with no vibrations. rev-vdW-DF2 relaxed the structures, and r²SCAN+rVV10, optB88-vdW and BEEF-vdW are single points on those. These calculations missed our marks against measured monolayers, as their changes of work function are off by 69 to 87%, mostly too negative, and their energies are unchecked. A second, harder search of 55 random layers found a packing over 0.1 eV lower for 3 of them, by up to 0.3 eV (16%). It moved their changes of work function, which depend strongly on the packing, by about 0.14 eV (12%) on average, and by up to 1.6 eV."], "members": [{"member": "R–PO(OH)₂ → RPO₃H* + H*", "rev-vdW-DF2": -4.29, "r²SCAN+rVV10": -4.59, "optB88-vdW": -4.99, "BEEF-vdW": -3.79}, {"member": "R–SO₃H → RSO₃* + H*", "rev-vdW-DF2": -3.96, "r²SCAN+rVV10": -4.26, "optB88-vdW": -4.67, "BEEF-vdW": -3.49}], "agreement": {"margin": 0.1, "all methods": {"on_each_member's_sign": {"agree": 2, "disagree": 0}, "on_each_pair's_order": {"agree": 1, "disagree": 0}}, "r²SCAN+rVV10 against rev-vdW-DF2": {"on_each_member's_sign": {"agree": 2, "disagree": 0}, "on_each_pair's_order": {"agree": 1, "disagree": 0}, "mean_difference": -0.3, "mean_absolute_difference_as_percent_of_the_mean_size": 7.3, "mean_absolute_difference_in_changes_between_members_as_percent_of_their_mean_size": 0.0}, "optB88-vdW against rev-vdW-DF2": {"on_each_member's_sign": {"agree": 2, "disagree": 0}, "on_each_pair's_order": {"agree": 1, "disagree": 0}, "mean_difference": -0.705, "mean_absolute_difference_as_percent_of_the_mean_size": 17.1, "mean_absolute_difference_in_changes_between_members_as_percent_of_their_mean_size": 3.0}, "BEEF-vdW against rev-vdW-DF2": {"on_each_member's_sign": {"agree": 2, "disagree": 0}, "on_each_pair's_order": {"agree": 1, "disagree": 0}, "mean_difference": 0.485, "mean_absolute_difference_as_percent_of_the_mean_size": 11.8, "mean_absolute_difference_in_changes_between_members_as_percent_of_their_mean_size": 9.1}}}, {"quantity": "the change of work function, in eV", "methods_and_checks": ["Plane-wave PAW DFT in VASP 6.6.1, at 0 K with no vibrations. rev-vdW-DF2 relaxed the structures, and r²SCAN+rVV10, optB88-vdW and BEEF-vdW are single points on those. These calculations missed our marks against measured monolayers, as their changes of work function are off by 69 to 87%, mostly too negative, and their energies are unchecked. A second, harder search of 55 random layers found a packing over 0.1 eV lower for 3 of them, by up to 0.3 eV (16%). It moved their changes of work function, which depend strongly on the packing, by about 0.14 eV (12%) on average, and by up to 1.6 eV."], "members": [{"member": "R–PO(OH)₂ → RPO₃H* + H*", "rev-vdW-DF2": -0.63, "r²SCAN+rVV10": -0.57, "optB88-vdW": -0.63, "BEEF-vdW": -0.59}, {"member": "R–SO₃H → RSO₃* + H*", "rev-vdW-DF2": -0.13, "r²SCAN+rVV10": -0.06, "optB88-vdW": -0.12, "BEEF-vdW": -0.06}], "agreement": {"margin": 0.3, "all methods": {"on_each_member's_sign": {"agree": 1, "disagree": 0, "too_close_to_tell": 1}, "on_each_pair's_order": {"agree": 1, "disagree": 0}}, "r²SCAN+rVV10 against rev-vdW-DF2": {"on_each_member's_sign": {"agree": 1, "disagree": 0, "too_close_to_tell": 1}, "on_each_pair's_order": {"agree": 1, "disagree": 0}, "mean_difference": 0.065, "mean_absolute_difference_as_percent_of_the_mean_size": 17.1, "mean_absolute_difference_in_changes_between_members_as_percent_of_their_mean_size": 2.0}, "optB88-vdW against rev-vdW-DF2": {"on_each_member's_sign": {"agree": 1, "disagree": 0, "too_close_to_tell": 1}, "on_each_pair's_order": {"agree": 1, "disagree": 0}, "mean_difference": 0.005, "mean_absolute_difference_as_percent_of_the_mean_size": 1.3, "mean_absolute_difference_in_changes_between_members_as_percent_of_their_mean_size": 2.0}, "BEEF-vdW against rev-vdW-DF2": {"on_each_member's_sign": {"agree": 1, "disagree": 0, "too_close_to_tell": 1}, "on_each_pair's_order": {"agree": 1, "disagree": 0}, "mean_difference": 0.055, "mean_absolute_difference_as_percent_of_the_mean_size": 14.5, "mean_absolute_difference_in_changes_between_members_as_percent_of_their_mean_size": 6.0}}}]}